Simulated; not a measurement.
{"series": "Adsorption of the β-diketones on Ru(0001), with a full layer of H in fcc hollows", "what_changes": "the end groups", "about": "These values are gathered from the members' own records, and the series may have further members that aren't given here. A pair of members is compared in the methods that have both. The methods disagree on it if two put it in opposite orders, each by more than any stated margin, and it's otherwise too close to tell if one is within that margin. Signs are counted likewise. A percentage is null where the mean size is within the margin. Agreement between methods doesn't show that they're right.", "quantities": [{"quantity": "adsorption energy, in eV", "methods_and_checks": ["Plane-wave PAW DFT, with one adsorbate in a periodic slab's cell. A learned potential proposed the poses, r²SCAN+rVV10 relaxed the best, and the other functionals took its lowest structure, which they relaxed again on metals and left as it was elsewhere, so another form may be lower in them. Each value is for the lowest structure found in which the adsorbate stays whole, counted from the clean slab and the free adsorbate, and is negative for binding. A member that reacted in every start, or in effect in its lowest structure, is missing. Reactions weren't searched for and no barrier was calculated, so a member with no remark on a lower product may be only metastable too. Members can also differ in their cell, as each one's coverage shows, and unlike surfaces in their slab's thickness and in how fully they're ended."], "members": [{"member": "Hacac", "note": "1.0 per nm²; no bond to the surface; its class is unchecked against measurements", "r²SCAN+rVV10": -0.67, "rev-vdW-DF2": -0.55, "vdW-DF2": -0.53}, {"member": "Htfac", "note": "1.0 per nm²; no bond to the surface; its class is unchecked against measurements", "r²SCAN+rVV10": -0.69, "rev-vdW-DF2": -0.54, "vdW-DF2": -0.55}, {"member": "Hhfac", "note": "1.0 per nm²; no bond to the surface; its class is unchecked against measurements", "r²SCAN+rVV10": -0.68, "rev-vdW-DF2": -0.52, "vdW-DF2": -0.53}, {"member": "Hthd", "note": "0.6 per nm²; no bond to the surface; its class is unchecked against measurements", "r²SCAN+rVV10": -0.8, "rev-vdW-DF2": -0.66, "vdW-DF2": -0.65}], "agreement": {"margin": 0.05, "all methods": {"on_each_member's_sign": {"agree": 4, "disagree": 0}, "on_each_pair's_order": {"agree": 3, "disagree": 0, "too_close_to_tell": 3}}, "rev-vdW-DF2 against r²SCAN+rVV10": {"on_each_member's_sign": {"agree": 4, "disagree": 0}, "on_each_pair's_order": {"agree": 3, "disagree": 0, "too_close_to_tell": 3}, "mean_difference": 0.142, "mean_absolute_difference_as_percent_of_the_mean_size": 20.1, "mean_absolute_difference_in_changes_between_members_as_percent_of_their_mean_size": 32.5}, "vdW-DF2 against r²SCAN+rVV10": {"on_each_member's_sign": {"agree": 4, "disagree": 0}, "on_each_pair's_order": {"agree": 3, "disagree": 0, "too_close_to_tell": 3}, "mean_difference": 0.145, "mean_absolute_difference_as_percent_of_the_mean_size": 20.4, "mean_absolute_difference_in_changes_between_members_as_percent_of_their_mean_size": 10.0}}}]}